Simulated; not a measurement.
{"property": "energy of slip along a plane", "host": "TiSi", "host_structure": "FeB-type", "slip": "slip by [0 1 0] on (1 0 1)", "series": ["The slip by [0 1 0] on (1 0 1) in FeB-type crystals", "Slip in FeB-type TiSi"], "definition": "It's the generalised stacking-fault energy: the excess over the perfect crystal, for each unit of area, as the crystal above a plane slips on that below. Its highest value is the unstable fault energy, and isn't a dislocation's Peierls barrier. On the straight path the atoms and the cell relax only along the normal. Its second half mirrors its first. On the free path they also relax sideways, at right angles to the vector. No atom relaxes along the vector, and the plane keeps its smallest cell, so a lower route may exist. This slip was chosen for its wide gap and short vector, and needn't be one that the crystal uses. Where the plane has unlike gaps between its layers of atoms, the curve is for one of them, which the structure shows.", "method": "r²SCAN, with plane waves and PAW, in a leaning periodic cell of 48 atoms with no vacuum, and one slip plane in its 24 Å. The learned potential PET-MAD mapped 143 shifts, up to 1.3 Å to either side of the straight path, in each of 3 gaps between atomic planes, and chose the gap. Its lowest route gave the free path's starts. The plane waves faded out smoothly about a cutoff of 360 eV, with Gaussian smearing of 0.2 eV, and energies are taken to zero width. It was relaxed on 9×4×1 (generalised) k-points, and its energy is on 15×7×2 (generalised). The DFT code's search for lower electronic states ran on each final structure, on the coarser mesh, and included magnetic ones. PBEsol, RPBE and LDA repeated the highest points as single points on r²SCAN's structures, at 330, 330 and 330 eV. The structures were scaled by 0.995 for PBEsol, 1.011 for RPBE and 0.987 for LDA, which brings the pure host to that functional's own volume. There is no spin–orbit coupling, and no vibration or temperature. Neighbours are listed out to 3.02 Å, or to 1.22 times the nearest one's distance if that is more.", "known_errors": "The energy of slip hasn't been checked against measurements. Cells half as long again moved six curves' tops by 0.3% on average. A search on a wider grid, with about four times the points, found no lower unbroken path for any of 20 curves drawn at random.", "doubts": ["Some of these results are doubtful; see the notes after them."], "geometry_r2SCAN": {"vector_in_the_printed_cells_ang": [-3.631, 0.0, 0.0], "its_length_ang": 3.631, "gap_between_the_atomic_planes_ang": 1.016}, "straight_path": {"highest_energy_mJ_per_m2": {"r2SCAN": 2874, "PBEsol": 2989, "RPBE": 2600, "LDA": 3110}, "agreement": "The methods agree on the sign. They span 510, or 18% of their mean size.", "its_share_of_the_vector": 0.5, "steepest_slope_r2SCAN_GPa": 27.29, "curve_r2SCAN": {"share_of_the_vector": [0.071, 0.143, 0.214, 0.286, 0.357, 0.429, 0.5], "energy_mJ_per_m2": [208, 754, 1446, 2094, 2568, 2811, 2874], "restoring_stress_GPa": [15.35, 25.0, 26.72, 21.84, 13.64, 5.16, 0.0], "expansion_along_the_normal_ang": [0.02, 0.09, 0.2, 0.35, 0.52, 0.69, 0.74], "largest_moment_muB": [0.0, 0.0, 0.0, 0.0, 0.0, 0.51, 0.58], "shortest_distance_across_the_plane_ang": ["Ti–Si 2.42", "Ti–Si 2.32", "Ti–Si 2.29", "Ti–Si 2.32", "Ti–Si 2.37", "Ti–Si 2.43", "Ti–Si 2.45"]}, "at_the_highest_point_r2SCAN": {"on_the_coarser_mesh_mJ_per_m2": 2880, "nearest_inequivalent_atoms": [{"element": "Ti", "height_ang": -1.29, "neighbours_ang": "2 Si at 2.489, 2 Si at 2.515, 1 Si at 2.648", "bader_charge_e": 1.13, "moment_muB": 0.56}, {"element": "Ti", "height_ang": -0.91, "neighbours_ang": "1 Si at 2.446, 2 Si at 2.523, 1 Si at 2.632", "bader_charge_e": 1.17, "moment_muB": 0.58}, {"element": "Ti", "height_ang": 0.91, "neighbours_ang": "2 Si at 2.559, 2 Si at 2.577, 2 Si at 2.744", "bader_charge_e": 1.2, "moment_muB": 0.37}, {"element": "Si", "height_ang": 1.03, "neighbours_ang": "2 Si at 2.365, 1 Ti at 2.446, 2 Ti at 2.577, 1 Ti at 2.705, 1 Ti at 2.719", "bader_charge_e": -1.01, "moment_muB": 0.03}, {"element": "Si", "height_ang": 1.18, "neighbours_ang": "2 Si at 2.415, 1 Ti at 2.514, 2 Ti at 2.658, 1 Ti at 2.743, 1 Ti at 2.789", "bader_charge_e": -0.98, "moment_muB": 0.04}, {"element": "Si", "height_ang": 2.05, "neighbours_ang": "2 Si at 2.415, 2 Ti at 2.559, 2 Ti at 2.577, 1 Ti at 2.608, 1 Ti at 2.771", "bader_charge_e": -1.22, "moment_muB": 0.02}], "cell_ang": [[3.631, 0.0, 0.0], [0.0, 8.199, 0.0], [-1.816, -1.822, 24.496]], "atoms_ang": ["Ti 2.724 0.519 0.532", "Si 0.908 6.893 0.561", "Si 2.724 3.248 0.909", "Si 0.908 1.915 1.707", "Si 2.724 6.469 2.055", "Ti 0.908 4.644 2.082", "Ti 0.908 7.965 3.100", "Ti 2.724 2.361 3.476", "Ti 2.724 5.681 4.490", "Si 0.908 3.857 4.520", "Si 2.724 0.211 4.870", "Si 0.908 7.078 5.670", "Si 2.724 3.432 6.009", "Ti 0.908 1.607 6.036", "Ti 0.908 4.928 7.055", "Ti 2.724 7.523 7.453", "Ti 2.724 2.644 8.448", "Si 0.908 0.820 8.493", "Si 2.724 5.374 8.822", "Si 0.908 4.041 9.606", "Si 2.724 0.395 10.102", "Ti 0.908 6.770 9.987", "Ti 0.908 1.891 10.914", "Ti 2.724 4.487 11.300", "Ti 0.908 -0.392 13.118", "Si -0.908 5.983 13.236", "Si 0.908 2.337 13.389", "Si -0.908 1.004 14.259", "Si 0.908 5.558 14.690", "Ti -0.908 3.733 14.738", "Ti -0.908 -1.146 15.735", "Ti 0.908 1.450 16.033", "Ti 0.908 4.770 17.111", "Si -0.908 2.946 17.130", "Si 0.908 -0.700 17.487", "Si -0.908 6.167 18.287", "Si 0.908 2.521 18.621", "Ti -0.908 0.696 18.664", "Ti -0.908 4.017 19.676", "Ti 0.908 6.613 20.058", "Ti 0.908 1.734 21.060", "Si -0.908 -0.091 21.097", "Si 0.908 4.463 21.445", "Si -0.908 3.130 22.241", "Si 0.908 -0.516 22.592", "Ti -0.908 5.859 22.618", "Ti -0.908 0.980 23.635", "Ti 0.908 3.576 24.012"]}}, "free_path": {"highest_energy_mJ_per_m2": {"r2SCAN": 2027, "PBEsol": 2013, "RPBE": 1829, "LDA": 2079}, "agreement": "The methods agree on the sign. They span 250, or 13% of their mean size.", "its_share_of_the_vector": 0.43, "curve_r2SCAN": {"share_of_the_vector": [0.071, 0.143, 0.214, 0.286, 0.357, 0.429, 0.5, 0.571, 0.643, 0.714, 0.786, 0.857, 0.929], "energy_mJ_per_m2": [201, 680, 1224, 1705, 1974, 2027, 1994, 2027, 1974, 1705, 1224, 680, 201], "restoring_stress_GPa": [14.44, 20.65, 20.21, 15.2, 5.74, -0.75, 0.0, 0.75, -5.74, -15.23, -20.16, -20.65, -14.44], "expansion_along_the_normal_ang": [0.02, 0.08, 0.15, 0.22, 0.25, 0.21, 0.14, 0.21, 0.25, 0.22, 0.15, 0.08, 0.02], "move_to_the_side_ang": [-0.03, -0.11, -0.21, -0.35, -0.54, -0.72, -0.78, -0.72, -0.54, -0.35, -0.21, -0.11, -0.03], "largest_moment_muB": [0.0, 0.0, 0.0, 0.0, 0.33, 0.46, 0.48, 0.46, 0.33, 0.0, 0.0, 0.0, 0.0], "shortest_distance_across_the_plane_ang": ["Ti–Si 2.44", "Ti–Si 2.40", "Ti–Si 2.41", "Ti–Si 2.45", "Ti–Si 2.51", "Ti–Si 2.53", "Ti–Ti 2.52", "Ti–Si 2.53", "Ti–Si 2.51", "Ti–Si 2.45", "Ti–Si 2.41", "Ti–Si 2.40", "Ti–Si 2.44"]}, "at_the_highest_point_r2SCAN": {"on_the_coarser_mesh_mJ_per_m2": 2037, "nearest_inequivalent_atoms": [{"element": "Ti", "height_ang": -1.19, "neighbours_ang": "1 Si at 2.456, 2 Si at 2.521, 1 Si at 2.554, 1 Ti at 2.567, 1 Si at 2.618, 2 Ti at 2.935", "bader_charge_e": 1.0, "moment_muB": 0.44}, {"element": "Ti", "height_ang": -0.71, "neighbours_ang": "1 Si at 2.535, 2 Si at 2.546, 1 Si at 2.567, 1 Si at 2.727, 1 Si at 2.883, 2 Ti at 2.935, 1 Ti at 3.024", "bader_charge_e": 1.16, "moment_muB": 0.23}, {"element": "Si", "height_ang": 0.43, "neighbours_ang": "2 Si at 2.484, 1 Ti at 2.567, 2 Ti at 2.674, 1 Ti at 2.755, 1 Ti at 2.778, 1 Ti at 2.944", "bader_charge_e": -0.96, "moment_muB": 0.02}, {"element": "Ti", "height_ang": 0.71, "neighbours_ang": "1 Ti at 2.567, 2 Si at 2.568, 1 Si at 2.611, 2 Si at 2.674, 1 Si at 2.963, 1 Si at 2.983, 2 Ti at 3.079, 1 Ti at 3.127", "bader_charge_e": 1.12, "moment_muB": 0.46}, {"element": "Si", "height_ang": 1.02, "neighbours_ang": "2 Si at 2.404, 1 Ti at 2.535, 3 Ti at 2.552, 1 Ti at 2.710, 1 Ti at 2.883, 1 Ti at 2.983", "bader_charge_e": -1.13, "moment_muB": 0.02}, {"element": "Si", "height_ang": 1.68, "neighbours_ang": "2 Si at 2.404, 2 Ti at 2.568, 2 Ti at 2.609, 1 Ti at 2.638, 1 Ti at 2.766", "bader_charge_e": -1.15, "moment_muB": 0.02}], "cell_ang": [[3.631, 0.0, 0.0], [0.0, 8.199, 0.0], [-1.556, -1.105, 23.964]], "atoms_ang": ["Ti 2.724 0.544 0.873", "Si 0.908 6.919 0.901", "Si 2.724 3.272 1.250", "Si 0.908 1.940 2.047", "Si 2.724 6.495 2.395", "Ti 0.908 4.670 2.424", "Ti 0.908 7.990 3.440", "Ti 2.724 2.383 3.817", "Ti 2.724 5.706 4.829", "Si 0.908 3.877 4.859", "Si 2.724 0.235 5.211", "Si 0.908 7.108 6.010", "Si 2.724 3.456 6.355", "Ti 0.908 1.622 6.391", "Ti 0.908 4.971 7.384", "Ti 2.724 7.548 7.795", "Ti 2.724 2.629 8.785", "Si 0.908 0.793 8.853", "Si 2.724 5.412 9.167", "Si 0.908 4.104 9.868", "Si 2.724 0.388 10.538", "Ti 0.908 6.745 10.487", "Ti 0.908 2.020 11.166", "Ti 2.724 4.275 11.645", "Ti 1.167 0.305 13.059", "Si -0.649 6.562 12.781", "Si 1.167 3.272 13.377", "Si -0.649 1.839 14.031", "Si 1.167 6.299 14.456", "Ti -0.649 4.535 14.647", "Ti -0.649 -0.387 15.446", "Ti 1.167 2.208 15.868", "Ti 1.167 5.521 16.919", "Si -0.649 3.672 16.989", "Si 1.167 0.049 17.258", "Si -0.649 6.922 18.074", "Si 1.167 3.258 18.459", "Ti -0.649 1.435 18.471", "Ti -0.649 4.771 19.491", "Ti 1.167 -0.843 19.851", "Ti 1.167 2.475 20.882", "Si -0.649 0.650 20.905", "Si 1.167 5.209 21.256", "Si -0.649 3.875 22.051", "Si 1.167 0.226 22.400", "Ti -0.649 6.603 22.428", "Ti -0.649 1.723 23.443", "Ti 1.167 4.318 23.822"]}}, "perfect_crystal_r2SCAN": {"space_group": "Pnma (62)", "unstrained_cell_to_which_the_indices_refer": {"a_ang": 6.506, "b_ang": 3.631, "c_ang": 4.99, "alpha": 90.0, "beta": 90.0, "gamma": 90.0}, "bulk_modulus_at_fixed_shape_and_sites_GPa": 155, "atoms": [{"element": "Ti", "neighbours_ang": "1 Si at 2.561, 4 Si at 2.574, 1 Si at 2.716, 1 Si at 2.755", "bader_charge_e": 1.25}, {"element": "Si", "neighbours_ang": "2 Si at 2.389, 1 Ti at 2.561, 4 Ti at 2.574, 1 Ti at 2.716, 1 Ti at 2.755", "bader_charge_e": -1.25}]}, "notes_on_the_results": {"doubts": ["r²SCAN gave atoms moments of up to 0.58 μB, though the host isn't a magnet. It tends to overstate metals' magnetism."]}, "run_times": ["r²SCAN relaxation of the perfect crystal, in the DFT code (8 atoms): 78 s on 8 vCPUs (AMD EPYC).", "a search of paths of slip on the learned potential PET-MAD (24 atoms): 81 s on 16 vCPUs (Intel Xeon).", "r²SCAN single points of the perfect crystal, in the DFT code (48 atoms): 205 s on 8 vCPUs (AMD EPYC).", "r²SCAN relaxations and single points along a slip, in the DFT code, 21 runs (48 atoms): 173 to 1,114 s each on 16 vCPUs (AMD EPYC).", "PBEsol search for the perfect crystal's volume, in the DFT code (8 atoms): 22 s on 8 vCPUs (AMD EPYC).", "PBEsol single points on r²SCAN's structures, in the DFT code (48 atoms): 382 s on 16 vCPUs (AMD EPYC).", "RPBE search for the perfect crystal's volume, in the DFT code (8 atoms): 38 s on 8 vCPUs (AMD EPYC).", "RPBE single points on r²SCAN's structures, in the DFT code (48 atoms): 474 s on 16 vCPUs (AMD EPYC).", "LDA search for the perfect crystal's volume, in the DFT code (8 atoms): 21 s on 8 vCPUs (AMD EPYC).", "LDA single points on r²SCAN's structures, in the DFT code (48 atoms): 272 s on 16 vCPUs (AMD EPYC)."]}